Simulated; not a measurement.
{"property": "nucleation of a metal on a surface: a small cluster, flat against heaped", "metal": "In", "atoms": 2, "substrate": "bare InP(110)", "series": ["In clusters on bare InP(110), by the number of atoms", "Clusters of 2 atoms on bare InP(110), by the metal", "Clusters of 2 In atoms, by the substrate"], "slab": "The slab was cut from the bulk crystal, with 5 atomic layers and a bare, relaxed back. The lowest 2 are held. Its cell has 60 atoms.", "method": "Plane-wave PAW DFT, with a dipole correction, a 2×2 k-mesh shifted off Γ and 0.03 eV of Gaussian smearing, from which the energies are extrapolated to none. r²SCAN+rVV10 (cutoff 450 eV) chose the structures. PBEsol (420 eV) and rev-vdW-DF2 (420 eV) relaxed those again wherever they give a value, with no wider search. All are on r²SCAN+rVV10's lattice. HSE06+D3(BJ) (420 eV) gives single points on r²SCAN+rVV10's structures. In the DFT code each final energy had a search for lower electronic states with collinear spins, which doesn't try every magnetic order. There is no spin–orbit, zero-point or thermal term, and no vibrations were calculated. The free atom is in each method's lowest state, which needn't be the real atom's.", "search": "The learned potentials PET-MAD-S v1.6.0 and PET-OMat-S v1.0.0 (with D3) and a third one relaxed 350 random, grown and altered starts, and any that split or came within 4.3 Å of its periodic image was dropped. r²SCAN+rVV10 at 450 eV on a 1×1 k-mesh shifted off Γ began to relax 8 of their low structures, and went on with 4, of which 2 had the full settings. A potential also chose some of the relaxations' steps, but every structure here ends on DFT's own forces (at most 0.06 eV/Å, or 0.08 in the other relaxed methods).", "definitions": "A cluster is heaped if an atom sits on top of others, or stands over 1.2 Å above one and clearly further from the slab, so an upright one counts. Any other is called flat, and can be tilted, puckered or even three-dimensional. Either may be a saddle. One under which a bond of the slab has parted counts apart, as reacted. Reactions, alloying and defects weren't searched for. But for their difference, the energies are of the lower of flat and heaped, and a positive binding is a gain.", "known_errors": "This method missed our own marks against measurements. In r²SCAN+rVV10, dimers' binding on metals had a median error of 47% (0.09 eV; always guessing the measured median gives 34%), too strong in 6 of 14, with the right sign in 10 of 11 changes over 0.1 eV. Lone atoms' binding, nearly all on metals, had a median error of 26% (0.53 eV; always guessing the measured median gives 15%), too strong in 21 of 26, with the right sign in 48 of 62 changes over 0.1 eV. Whether the flat cluster of six is the lower gave the observed wetting in 50 of 59 pairs, and wrongly said 'wets' in 9 and 'does not wet' in 0, while guessing that metals alone are wetted gets 50. No nitride, silica or passivated face was among these. A search of twice the effort from another seed, on 25 random pairs of this sort, ended over 0.1 eV lower for 8 of 129 structures and as much higher for 1 (by at most 1.2 eV, or 11% of that one's binding against free atoms). It found 6 forms that the first hadn't, and missed 3. With a denser mesh (and a metal one layer thicker) or a wider sheet, the binding per atom of 12 clusters of four against free atoms moved by at most 0.09 eV (2%). Heaped less flat moved by at most 0.11 eV (10% of its mean size), but for one case whose new search missed the lowest heap, by 2.0 eV.", "note": "Its flat form's atoms differ in height by 1.5 Å, so that form isn't a level layer.", "energies_eV": {"binding per atom, against lone adatoms": {"r²SCAN+rVV10": 0.11, "PBEsol": 0.15, "rev-vdW-DF2": 0.11, "HSE06+D3(BJ)": 0.13}, "binding of the last atom, against a lone adatom": {"r²SCAN+rVV10": 0.22, "PBEsol": 0.31, "rev-vdW-DF2": 0.21, "HSE06+D3(BJ)": 0.25}, "binding per atom, against free atoms": {"r²SCAN+rVV10": 2.23, "PBEsol": 2.28, "rev-vdW-DF2": 2.08, "HSE06+D3(BJ)": 2.24}}, "agreement_on_the_sign": {"binding per atom, against lone adatoms": "all 4 methods agree"}, "forms_not_found": {"heaped": "The potentials' search gave no heaped structure, so DFT tried none."}, "structures_in_r²SCAN+rVV10": {"surface_cell_ang": [[12.49, 0.0], [0.0, 11.77]], "flat": {"shape": "a line", "raised_atoms": 0, "distances_between_neighbours_ang": [3.05], "each_atom's_nearest_in_the_slab_ang": ["P 2.73", "P 2.69, In 3.04, In 3.04"], "heights_over_the_clean_slab's_highest_atom_but_H_ang": [2.4, 0.91], "largest_move_of_a_slab_atom_but_H_ang": 0.51, "bader_charge_e": 0.68, "atoms'_Hirshfeld_moments_muB": [0.0, 0.0], "moment_of_the_cell_muB": 0.0, "highest_filled_and_lowest_empty_level_on_the_mesh_from_the_vacuum_eV": [-4.65, -3.41], "binding_within_the_cluster_lifted_off_and_frozen_eV": 1.42, "binding_of_that_frozen_cluster_to_the_slab_eV": 3.04, "distance_to_its_periodic_image_ang": 9.2, "atoms_from_its_middle_ang": ["In 0.01 1.33 0.75", "In -0.01 -1.33 -0.75"], "nearest_slab_atoms_ang": ["P 0.00 -3.80 -1.82", "P 0.00 2.13 -1.86", "In -2.07 0.58 -1.92", "In 2.06 0.57 -1.90"]}}, "states_in_HSE06+D3(BJ)": {"flat": {"moment_of_the_cell_muB": 0.0, "highest_filled_and_lowest_empty_level_on_the_mesh_from_the_vacuum_eV": [-4.69, -3.18]}, "clean slab": {"band_edges_from_the_vacuum_on_a_2x2_mesh_through_Gamma_eV": [-5.6, -3.9]}}, "lone_adatom": {"binding_against_the_free_atom_eV": {"r²SCAN+rVV10": 2.12, "PBEsol": 2.13, "rev-vdW-DF2": 1.98, "HSE06+D3(BJ)": 2.12}, "in_r²SCAN+rVV10": {"each_atom's_nearest_in_the_slab_ang": ["P 2.98, P 2.99, In 3.07"], "heights_over_the_clean_slab's_highest_atom_but_H_ang": [1.33], "largest_move_of_a_slab_atom_but_H_ang": 0.52, "bader_charge_e": 0.42, "atoms'_Hirshfeld_moments_muB": [0.4], "moment_of_the_cell_muB": 1.0, "highest_filled_and_lowest_empty_level_on_the_mesh_from_the_vacuum_eV": [-4.4, -3.71]}}, "free_atom's_unpaired_electrons": {"r²SCAN+rVV10": 1.0, "PBEsol": 1.0, "rev-vdW-DF2": 1.0, "HSE06+D3(BJ)": 1.0}, "clean_slab_in_r²SCAN+rVV10": {"band_edges_from_the_vacuum_on_a_2x2_mesh_through_Gamma_eV": [-5.41, -4.07]}, "run_times": ["relaxations with a learned potential, and not DFT, 5 runs (61 to 62 atoms): 1 to 11 s each on one shared H100.", "search for a cluster's structures on the learned potential PET-MAD-S v1.6.0, 2 runs (61 to 62 atoms): 109 to 186 s each on 8 vCPUs (AMD EPYC, Intel Xeon).", "search for a cluster's structures on the learned potential PET-OMat-S v1.0.0, 2 runs (61 to 62 atoms): 104 to 161 s each on 8 vCPUs (AMD EPYC, Intel Xeon).", "r²SCAN+rVV10 points of a first look at a cluster, in the DFT code, 8 runs (61 to 62 atoms): 10 to 15 s each on one H100.", "r²SCAN+rVV10 points of a first look at a cluster (first steps chosen on PET-MAD-S v1.6.0, corrected to them), in the DFT code, 3 runs (61 to 62 atoms): 18 to 19 s each on one H100.", "r²SCAN+rVV10 points of a first look at a cluster (first steps chosen on PET-OMat-S v1.0.0, corrected to them), in the DFT code, 3 runs (61 to 62 atoms): 16 to 17 s each on one H100.", "r²SCAN+rVV10 points that relax a cluster, in the DFT code, 3 runs (62 atoms): 8 to 10 s each on one H100.", "r²SCAN+rVV10 points that relax a cluster (first steps chosen on PET-OMat-S v1.0.0, corrected to them), in the DFT code (62 atoms): 18 s on one H100.", "r²SCAN+rVV10 points that relax a cluster, with the search for lower states, in the DFT code, 2 runs (61 to 62 atoms): 19 to 20 s each on one H100.", "r²SCAN+rVV10 points that relax a cluster, with the search for lower states (first steps chosen on PET-OMat-S v1.0.0, corrected to them), in the DFT code (62 atoms): 29 s on one H100.", "PBEsol points that relax a cluster, with the search for lower states, in the DFT code (62 atoms): 12 s on one H100.", "rev-vdW-DF2 points that relax a cluster, with the search for lower states, in the DFT code (62 atoms): 15 s on one H100.", "HSE06+D3(BJ) single point of a cluster on its slab, with the search for lower states, in the DFT code, 2 runs (61 to 62 atoms): 29 to 30 s each on one H100.", "r²SCAN+rVV10 single points of a cluster lifted off its slab, with the search for lower states, in the DFT code (2 atoms): 10 s on one H100.", "r²SCAN+rVV10 relaxation of a clean slab (60 atoms): 79 s on 16 vCPUs (AMD EPYC).", "test of whether clusters break a slab's bonds, on the learned potential PET-MAD-S v1.6.0 (64 atoms): 90 s on 4 vCPUs (AMD EPYC).", "test of whether clusters break a slab's bonds, on the learned potential PET-OMat-S v1.0.0 (64 atoms): 72 s on 4 vCPUs (AMD EPYC).", "drawing of a cluster's random starts, 14 runs (61 to 66 atoms): 2 to 4 s each on 4 vCPUs (AMD EPYC, Intel Xeon).", "r²SCAN+rVV10 points that relax a cluster (first steps chosen on PET-MAD-S v1.6.0, corrected to them), in the DFT code (61 atoms): 17 s on one H100.", "r²SCAN+rVV10 points that relax a cluster, with the search for lower states (first steps chosen on PET-MAD-S v1.6.0, corrected to them), in the DFT code (61 atoms): 24 s on one H100.", "PBEsol relaxation of a clean slab, 2 runs (60 atoms): 11 to 75 s each on 16 vCPUs (AMD EPYC).", "PBEsol points that relax a cluster, with the search for lower states (first steps chosen on PET-MAD-S v1.6.0, corrected to them), in the DFT code (61 atoms): 20 s on one H100.", "rev-vdW-DF2 relaxation of a clean slab, 2 runs (60 atoms): 16 to 112 s each on 16 vCPUs (AMD EPYC).", "rev-vdW-DF2 points that relax a cluster, with the search for lower states (first steps chosen on PET-MAD-S v1.6.0, corrected to them), in the DFT code (61 atoms): 22 s on one H100.", "r²SCAN+rVV10 single point of a clean slab, with the search for lower states, in the DFT code (60 atoms): 84 s on 16 vCPUs (AMD EPYC).", "r²SCAN+rVV10 states of a free atom in the DFT code (1 atoms): 169 s on 8 vCPUs (AMD EPYC).", "r²SCAN+rVV10 single point of a clean slab, for its band edges, in the DFT code (60 atoms): 10 s on one H200.", "PBEsol single point of a clean slab, with the search for lower states, in the DFT code (60 atoms): 40 s on 16 vCPUs (AMD EPYC).", "PBEsol states of a free atom in the DFT code (1 atoms): 49 s on 8 vCPUs (AMD EPYC).", "rev-vdW-DF2 single point of a clean slab, with the search for lower states, in the DFT code (60 atoms): 50 s on 16 vCPUs (AMD EPYC).", "rev-vdW-DF2 states of a free atom in the DFT code (1 atoms): 131 s on 8 vCPUs (AMD EPYC).", "HSE06+D3(BJ) single point of a clean slab, with the search for lower states, in the DFT code (60 atoms): 35 s on one H200.", "HSE06+D3(BJ) states of a free atom in the DFT code (1 atoms): 73 s on 8 vCPUs (AMD EPYC).", "HSE06+D3(BJ) single point of a clean slab, for its band edges, in the DFT code (60 atoms): 12 s on one H200."]}